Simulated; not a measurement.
{"series": "Adsorption of ammonia and the primary amines, RNH2, on hydroxylated α-Al₂O₃(0001), with 15.3 bridging OH per nm², beyond DFT", "what_changes": "the group R", "about": "These values are gathered from the members' own records, and the series may have further members that aren't given here. A pair of members is compared in the methods that have both. The methods disagree on it if two put it in opposite orders, each by more than any stated margin, and it's otherwise too close to tell if one is within that margin. Signs are counted likewise. A percentage is null where the mean size is within the margin. Agreement between methods doesn't show that they're right.", "quantities": [{"quantity": "adsorption energy, in eV", "methods_and_checks": ["Plane-wave PAW DFT, with one adsorbate in a periodic slab's cell. A learned potential proposed the poses, r²SCAN+rVV10 relaxed the best, and the other functionals took its lowest structure, which they relaxed again on metals and left as it was elsewhere, so another form may be lower in them. Each value is for the lowest structure found in which the adsorbate stays whole, counted from the clean slab and the free adsorbate, and is negative for binding. A member that reacted in every start, or in effect in its lowest structure, is missing. Reactions weren't searched for and no barrier was calculated, so a member with no remark on a lower product may be only metastable too. Members can also differ in their cell, as each one's coverage shows, and unlike surfaces in their slab's thickness and in how fully they're ended. The methods beyond DFT are single points on r²SCAN+rVV10's structures. The RPA takes the whole slab and PBEsol's orbitals, and rSE adds renormalised single excitations. A CCSD(T)-corrected value is RPA+rSE's on the slab, or failing that r²SCAN+rVV10's, plus CCSD(T)'s difference from it on a capped cluster."], "members": [{"member": "NH3", "note": "0.7 per nm²; hydrogen-bonded; in r²SCAN+rVV10 its class is unchecked against measurements; in RPA+rSE its class is unchecked against measurements", "RPA+rSE": -0.5, "RPA": -0.34, "r²SCAN+rVV10": -0.54, "rev-vdW-DF2": -0.51, "RPBE-D3": -0.52, "HSE06-D3": -0.56, "ωB97M-V": -0.47}, {"member": "MeNH2", "note": "0.7 per nm²; hydrogen-bonded; in r²SCAN+rVV10 its class is unchecked against measurements; in RPA+rSE its class is unchecked against measurements", "RPA+rSE": -0.53, "RPA": -0.41, "r²SCAN+rVV10": -0.57, "rev-vdW-DF2": -0.54, "RPBE-D3": -0.56, "HSE06-D3": -0.58, "ωB97M-V": -0.56}, {"member": "aniline", "note": "0.7 per nm²; hydrogen-bonded; in r²SCAN+rVV10 its class is unchecked against measurements; in RPA+rSE its class is unchecked against measurements", "RPA+rSE": -0.64, "RPA": -0.49, "r²SCAN+rVV10": -0.74, "rev-vdW-DF2": -0.65, "RPBE-D3": -0.74, "HSE06-D3": -0.82, "ωB97M-V": -0.78}], "agreement": {"margin": 0.05, "all methods": {"on_each_member's_sign": {"agree": 3, "disagree": 0}, "on_each_pair's_order": {"agree": 2, "disagree": 0, "too_close_to_tell": 1}}, "RPA against RPA+rSE": {"on_each_member's_sign": {"agree": 3, "disagree": 0}, "on_each_pair's_order": {"agree": 2, "disagree": 0, "too_close_to_tell": 1}, "mean_difference": 0.143, "mean_absolute_difference_as_percent_of_the_mean_size": 25.7, "mean_absolute_difference_in_changes_between_members_as_percent_of_their_mean_size": 28.6}, "r²SCAN+rVV10 against RPA+rSE": {"on_each_member's_sign": {"agree": 3, "disagree": 0}, "on_each_pair's_order": {"agree": 2, "disagree": 0, "too_close_to_tell": 1}, "mean_difference": -0.06, "mean_absolute_difference_as_percent_of_the_mean_size": 10.8, "mean_absolute_difference_in_changes_between_members_as_percent_of_their_mean_size": 42.9}, "rev-vdW-DF2 against RPA+rSE": {"on_each_member's_sign": {"agree": 3, "disagree": 0}, "on_each_pair's_order": {"agree": 2, "disagree": 0, "too_close_to_tell": 1}, "mean_difference": -0.01, "mean_absolute_difference_as_percent_of_the_mean_size": 1.8, "mean_absolute_difference_in_changes_between_members_as_percent_of_their_mean_size": 0.0}, "RPBE-D3 against RPA+rSE": {"on_each_member's_sign": {"agree": 3, "disagree": 0}, "on_each_pair's_order": {"agree": 2, "disagree": 0, "too_close_to_tell": 1}, "mean_difference": -0.05, "mean_absolute_difference_as_percent_of_the_mean_size": 9.0, "mean_absolute_difference_in_changes_between_members_as_percent_of_their_mean_size": 57.1}, "HSE06-D3 against RPA+rSE": {"on_each_member's_sign": {"agree": 3, "disagree": 0}, "on_each_pair's_order": {"agree": 2, "disagree": 0, "too_close_to_tell": 1}, "mean_difference": -0.0967, "mean_absolute_difference_as_percent_of_the_mean_size": 17.4, "mean_absolute_difference_in_changes_between_members_as_percent_of_their_mean_size": 92.9}, "ωB97M-V against RPA+rSE": {"on_each_member's_sign": {"agree": 3, "disagree": 0}, "on_each_pair's_order": {"agree": 2, "disagree": 0, "too_close_to_tell": 1}, "mean_difference": -0.0467, "mean_absolute_difference_as_percent_of_the_mean_size": 12.0, "mean_absolute_difference_in_changes_between_members_as_percent_of_their_mean_size": 121.4}}}]}